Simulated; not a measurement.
{"property": "nucleation of a metal on a surface: a small cluster, flat against heaped", "metal": "Al", "atoms": 2, "substrate": "Cu(111)", "series": ["Al clusters on Cu(111), by the number of atoms", "Clusters of 2 atoms on Cu(111), by the metal", "Clusters of 2 Al atoms, by the substrate"], "slab": "The slab was cut from the bulk crystal, and its lowest 32 atoms are held. Its cell has 64 atoms.", "method": "Plane-wave PAW DFT, with a dipole correction, a 3×3 k-mesh and 0.15 eV of Gaussian smearing, from which the energies are extrapolated to none. r²SCAN+rVV10 (cutoff 450 eV) chose the structures. RPBE (420 eV) and PBEsol (420 eV) relaxed those again wherever they give a value, with no wider search. Each of these has its own lattice constant. In the DFT code each final energy had a search for lower electronic states with collinear spins, which doesn't try every magnetic order. There is no spin–orbit, zero-point or thermal term, and no vibrations were calculated. The free atom is in each method's lowest state, which needn't be the real atom's.", "search": "The learned potentials PET-MAD-S v1.6.0 and PET-OMat-S v1.0.0 (with D3) relaxed 200 random, grown and altered starts, and any that split or came within 4.3 Å of its periodic image was dropped. r²SCAN+rVV10 at 450 eV on a 2×2 k-mesh shifted off Γ began to relax 7 of their low structures, and went on with 4, of which 2 had the full settings. A potential also chose some of the relaxations' steps, but every structure here ends on DFT's own forces (at most 0.06 eV/Å, or 0.08 in the other relaxed methods).", "definitions": "A cluster is heaped if an atom sits on top of others, or stands over 1.2 Å above one and clearly further from the slab, so an upright one counts. Any other is called flat, and can be tilted, puckered or even three-dimensional. Either may be a saddle. One under which a bond of the slab has parted counts apart, as reacted. Reactions, alloying and defects weren't searched for. But for their difference, the energies are of the lower of flat and heaped, and a positive binding is a gain.", "known_errors": "This method missed our own marks against measurements. In r²SCAN+rVV10, dimers' binding on metals had a median error of 47% (0.09 eV; always guessing the measured median gives 34%), too strong in 6 of 14, with the right sign in 10 of 11 changes over 0.1 eV. Lone atoms' binding, nearly all on metals, had a median error of 26% (0.53 eV; always guessing the measured median gives 15%), too strong in 21 of 26, with the right sign in 48 of 62 changes over 0.1 eV. Whether the flat cluster of six is the lower gave the observed wetting in 50 of 59 pairs, and wrongly said 'wets' in 9 and 'does not wet' in 0, while guessing that metals alone are wetted gets 50. No nitride, silica or passivated face was among these. A search of twice the effort from another seed, on 25 random pairs of this sort, ended over 0.1 eV lower for 8 of 129 structures and as much higher for 1 (by at most 1.2 eV, or 11% of that one's binding against free atoms). It found 6 forms that the first hadn't, and missed 3. With a denser mesh (and a metal one layer thicker) or a wider sheet, the binding per atom of 12 clusters of four against free atoms moved by at most 0.09 eV (2%). Heaped less flat moved by at most 0.11 eV (10% of its mean size), but for one case whose new search missed the lowest heap, by 2.0 eV.", "energies_eV": {"binding per atom, against lone adatoms": {"r²SCAN+rVV10": 0.16, "RPBE": 0.16, "PBEsol": 0.15}, "binding of the last atom, against a lone adatom": {"r²SCAN+rVV10": 0.32, "RPBE": 0.33, "PBEsol": 0.31}, "energy per atom over the bulk metal": {"r²SCAN+rVV10": 0.25, "RPBE": 0.36, "PBEsol": 0.27}, "binding per atom, against free atoms": {"r²SCAN+rVV10": 3.49, "RPBE": 2.8, "PBEsol": 3.54}}, "agreement_on_the_sign": {"binding per atom, against lone adatoms": "all 3 methods agree"}, "forms_not_found": {"heaped": "The potentials' search gave no heaped structure, so DFT tried none."}, "structures_in_r²SCAN+rVV10": {"surface_cell_ang": [[10.07, 0.0], [5.04, 8.72]], "flat": {"shape": "a line", "raised_atoms": 0, "distances_between_neighbours_ang": [2.64], "each_atom's_nearest_in_the_slab_ang": ["Cu 2.40, Cu 2.45, Cu 2.49", "Cu 2.40, Cu 2.45, Cu 2.49"], "heights_over_the_clean_slab's_highest_atom_but_H_ang": [1.93, 1.93], "largest_move_of_a_slab_atom_but_H_ang": 0.08, "bader_charge_e": 1.52, "atoms'_Hirshfeld_moments_muB": [0.0, 0.0], "moment_of_the_cell_muB": 0.0, "work_function_eV": 4.47, "binding_within_the_cluster_lifted_off_and_frozen_eV": 1.63, "binding_of_that_frozen_cluster_to_the_slab_eV": 5.34, "distance_to_its_periodic_image_ang": 7.4, "atoms_from_its_middle_ang": ["Al 0.66 -1.14 0.00", "Al -0.66 1.14 0.00"], "nearest_slab_atoms_ang": ["Cu -0.66 2.57 -1.93", "Cu 1.89 -1.86 -1.93", "Cu -0.68 -1.85 -1.93", "Cu -1.94 0.34 -1.93", "Cu 0.64 0.37 -1.98"]}}, "lone_adatom": {"binding_against_the_free_atom_eV": {"r²SCAN+rVV10": 3.33, "RPBE": 2.64, "PBEsol": 3.39}, "in_r²SCAN+rVV10": {"each_atom's_nearest_in_the_slab_ang": ["Cu 2.41, Cu 2.41, Cu 2.41"], "heights_over_the_clean_slab's_highest_atom_but_H_ang": [1.87], "largest_move_of_a_slab_atom_but_H_ang": 0.05, "bader_charge_e": 0.88, "atoms'_Hirshfeld_moments_muB": [0.0], "moment_of_the_cell_muB": 0.0, "work_function_eV": 4.56}}, "free_atom's_unpaired_electrons": {"r²SCAN+rVV10": 1.0, "RPBE": 1.0, "PBEsol": 1.0}, "bulk_metal_cohesive_energy_eV": {"r²SCAN+rVV10": 3.74, "RPBE": 3.16, "PBEsol": 3.81}, "clean_slab_in_r²SCAN+rVV10": {"work_function_eV": 4.93}, "run_times": ["search for a cluster's structures on the learned potential PET-MAD-S v1.6.0, 2 runs (65 to 66 atoms): 176 to 420 s each on 8 vCPUs (AMD EPYC).", "search for a cluster's structures on the learned potential PET-OMat-S v1.0.0, 2 runs (65 to 66 atoms): 91 to 201 s each on 8 vCPUs (AMD EPYC).", "r²SCAN+rVV10 points of a first look at a cluster (first steps chosen on PET-MAD-S v1.6.0, corrected to them), in the DFT code, 5 runs (65 to 66 atoms): 52 to 131 s each on 8 vCPUs (AMD EPYC, Intel Xeon).", "r²SCAN+rVV10 points of a first look at a cluster (first steps chosen on PET-OMat-S v1.0.0, corrected to them), in the DFT code, 5 runs (65 to 66 atoms): 57 to 76 s each on 8 vCPUs (AMD EPYC).", "r²SCAN+rVV10 points that relax a cluster (first steps chosen on PET-OMat-S v1.0.0, corrected to them), in the DFT code (66 atoms): 134 s on 8 vCPUs (Intel Xeon).", "r²SCAN+rVV10 points that relax a cluster, with the search for lower states (first steps chosen on PET-MAD-S v1.6.0, corrected to them), in the DFT code, 3 runs (65 to 66 atoms): 502 to 659 s each on 16 vCPUs (AMD EPYC).", "r²SCAN+rVV10 points that relax a cluster, with the search for lower states (first steps chosen on PET-OMat-S v1.0.0, corrected to them), in the DFT code (66 atoms): 380 s on 16 vCPUs (AMD EPYC).", "RPBE points that relax a cluster, with the search for lower states (first steps chosen on PET-MAD-S v1.6.0, corrected to them), in the DFT code, 2 runs (65 to 66 atoms): 239 to 311 s each on 16 vCPUs (AMD EPYC).", "PBEsol points that relax a cluster, with the search for lower states (first steps chosen on PET-MAD-S v1.6.0, corrected to them), in the DFT code, 2 runs (65 to 66 atoms): 191 to 233 s each on 16 vCPUs (AMD EPYC, Intel Xeon).", "r²SCAN+rVV10 single points of a cluster lifted off its slab, with the search for lower states, in the DFT code (2 atoms): 238 s on 8 vCPUs (Intel Xeon).", "r²SCAN+rVV10 relaxation of a bulk metal in the DFT code, 2 runs (1 atoms): 7 to 8 s each on 8 vCPUs (AMD EPYC).", "r²SCAN+rVV10 relaxation of a clean slab (64 atoms): 299 s on 16 vCPUs (AMD EPYC).", "test of whether clusters break a slab's bonds, on the learned potential PET-MAD-S v1.6.0 (68 atoms): 109 s on 4 vCPUs (AMD EPYC).", "test of whether clusters break a slab's bonds, on the learned potential PET-OMat-S v1.0.0 (68 atoms): 59 s on 4 vCPUs (AMD EPYC).", "RPBE relaxation of a bulk metal in the DFT code, 2 runs (1 atoms): 6 s each on 8 vCPUs (AMD EPYC).", "RPBE relaxation of a clean slab, 2 runs (64 atoms): 15 to 170 s each on 16 vCPUs (AMD EPYC).", "PBEsol relaxation of a bulk metal in the DFT code, 2 runs (1 atoms): 5 to 7 s each on 8 vCPUs (AMD EPYC).", "PBEsol relaxation of a clean slab, 2 runs (64 atoms): 14 to 159 s each on 16 vCPUs (AMD EPYC).", "r²SCAN+rVV10 single point of a clean slab, with the search for lower states, in the DFT code (64 atoms): 285 s on 16 vCPUs (AMD EPYC).", "r²SCAN+rVV10 states of a free atom in the DFT code (1 atoms): 222 s on 8 vCPUs (AMD EPYC).", "RPBE single point of a clean slab, with the search for lower states, in the DFT code (64 atoms): 152 s on 16 vCPUs (AMD EPYC).", "RPBE states of a free atom in the DFT code (1 atoms): 41 s on 8 vCPUs (AMD EPYC).", "PBEsol single point of a clean slab, with the search for lower states, in the DFT code (64 atoms): 147 s on 16 vCPUs (AMD EPYC).", "PBEsol states of a free atom in the DFT code (1 atoms): 65 s on 8 vCPUs (AMD EPYC)."]}